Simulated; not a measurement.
{"series": "Substitutional W at the ⟨100⟩ edge dislocation in bcc elements", "what_changes": "the host", "about": "These values are gathered from the members' own records, and the series may have further members that aren't given here. A pair of members is compared in the methods that have both. The methods disagree on it if two put it in opposite orders, each by more than any stated margin, and it's otherwise too close to tell if one is within that margin. Signs are counted likewise. A percentage is null where the mean size is within the margin. Agreement between methods doesn't show that they're right.", "quantities": [{"quantity": "the binding energy at the best place found, in eV (positive for attraction)", "methods_and_checks": ["Plane-wave PAW DFT, on periodic arrays of dislocations 1 to 4 nm apart. PBEsol relaxed the structures, or RPBE those of Fe, Co and Ni, and the other methods are single points. This kind of calculation narrowly missed its check against measurements. r²SCAN gave 9 of 13 bindings within a factor of 1.5 (median error 18%), while H in Al, N in Fe, O in Ta and Ag in Al were 36 to 70% too weak. Differences between like cases had 13 of 16 signs right, but a median error of 53%, where 50% was allowed. That covers only the hosts Al, Fe, Ni, Cu, Ag, Ta and W."], "members": [{"member": "Mo", "note": "Its record lists doubts.", "PBEsol": 0.0, "r²SCAN": -0.01, "RPBE": -0.01}, {"member": "Ta", "PBEsol": 0.13, "r²SCAN": 0.14, "RPBE": 0.17}], "agreement": {"margin": 0.03, "all methods": {"on_each_member's_sign": {"agree": 1, "disagree": 0, "too_close_to_tell": 1}, "on_each_pair's_order": {"agree": 1, "disagree": 0}}, "r²SCAN against PBEsol": {"on_each_member's_sign": {"agree": 1, "disagree": 0, "too_close_to_tell": 1}, "on_each_pair's_order": {"agree": 1, "disagree": 0}, "mean_difference": 0.0, "mean_absolute_difference_as_percent_of_the_mean_size": 15.4, "mean_absolute_difference_in_changes_between_members_as_percent_of_their_mean_size": 15.4}, "RPBE against PBEsol": {"on_each_member's_sign": {"agree": 1, "disagree": 0, "too_close_to_tell": 1}, "on_each_pair's_order": {"agree": 1, "disagree": 0}, "mean_difference": 0.015, "mean_absolute_difference_as_percent_of_the_mean_size": 38.5, "mean_absolute_difference_in_changes_between_members_as_percent_of_their_mean_size": 38.5}}}]}